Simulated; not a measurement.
{"formula": "LaPt4Sn2", "space_group": "I4/mcm", "property": "Bader charges", "method": {"name": "r²SCAN, with Bader's analysis of the density", "program": "our DFT code", "known_error": "In our tests on over 100 crystals, our DFT code's and VASP's mean charges of an element differed by 0.01 e in the median, and by about 0.3 e at most, in perchlorates, where our DFT code's match a calculation with all the electrons."}, "notes": ["A Bader charge is not an oxidation state: in a salt it's usually smaller, and in an alloy it also counts how the atoms share the space.", "Our own script averages the atoms' charges, and gives any maximum of the density on a bond between two like atoms of a non-metal or metalloid to those atoms.", "Electrons between the atoms, as in an electride, count as an atom's unless the density has a maximum there.", "The values leave out spin–orbit coupling."], "structure": {"cell": {"a": 7.921, "c": 9.059}, "sites": [["La", "4a", 0, 0, 0.25], ["Pt", "16l", 0.1424, 0.6424, 0.158], ["Sn", "8h", 0.3433, 0.8433, 0]], "relaxed_in": "r²SCAN", "starting_structure": "a guess, made by putting other elements into another crystal's structure, and relaxing or resizing it with learned potentials"}, "values": {"mean_charges_e": {"La": 1.66, "Pt": -0.83, "Sn": 0.82}, "mean_basin_volumes_Å3": {"La": 21.9, "Pt": 20.9, "Sn": 18.2}}, "ground_state": {"method": "r²SCAN", "program": "our DFT code", "energy_above_hull_meV_per_atom": 97, "magnetic_order": "none"}, "run_times": {"this_property": ["Our DFT code, r²SCAN single point with Bader charges (14 atoms, 7×7×7 k-mesh): 52 s on 4 vCPUs (Intel Xeon)."]}}